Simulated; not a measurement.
{"series": "Pairs of Ge on a site of La with a defect on a site of La in hexagonal La2O3, at the charge +2", "what_changes": "the partner", "about": "These values are gathered from the members' own records, and the series may have further members that aren't given here. A pair of members is compared in the methods that have both. The methods disagree on it if two put it in opposite orders, each by more than any stated margin, and it's otherwise too close to tell if one is within that margin. Signs are counted likewise. A percentage is null where the mean size is within the margin. Agreement between methods doesn't show that they're right.", "quantities": [{"quantity": "the relaxation volume with the Fermi level tied to the conduction band's edge, in Å³", "methods_and_checks": ["Plane-wave PAW DFT, from supercells' stresses, with each method on its own lattice. Against measurements, and as a share of their mean size, HSE06 missed the volumes of 12 dopants in Si, Ge, GaAs and diamond by 20% on average, the pressure shifts of 16 levels in Si, Ge, GaAs and InP by 19%, and the traceless dipoles of 6 defects in Si and diamond by 26%, with every clear sign right. Most of those levels' shifts are largely the band's own. No other host was checked, and so no oxide or nitride."], "members": [{"member": "Ge on a site of La", "note": "In the search this pair lay above its separated parts at every Fermi level, so it isn't bound, and would last only while they can't move.", "HSE06": 0.5, "DD-r²SCAN": -2.8, "r²SCAN": -2.0}, {"member": "Hf on a site of La", "HSE06": -2.9, "DD-r²SCAN": -5.7, "r²SCAN": -5.3}, {"member": "Zr on a site of La", "HSE06": -2.6, "DD-r²SCAN": -5.3, "r²SCAN": -4.8}], "agreement": {"margin": 0.7, "all methods": {"on_each_member's_sign": {"agree": 2, "disagree": 0, "too_close_to_tell": 1}, "on_each_pair's_order": {"agree": 2, "disagree": 0, "too_close_to_tell": 1}}, "DD-r²SCAN against HSE06": {"on_each_member's_sign": {"agree": 2, "disagree": 0, "too_close_to_tell": 1}, "on_each_pair's_order": {"agree": 2, "disagree": 0, "too_close_to_tell": 1}, "mean_difference": -2.93, "mean_absolute_difference_as_percent_of_the_mean_size": 146.7, "mean_absolute_difference_in_changes_between_members_as_percent_of_their_mean_size": 17.6}, "r²SCAN against HSE06": {"on_each_member's_sign": {"agree": 2, "disagree": 0, "too_close_to_tell": 1}, "on_each_pair's_order": {"agree": 2, "disagree": 0, "too_close_to_tell": 1}, "mean_difference": -2.37, "mean_absolute_difference_as_percent_of_the_mean_size": 118.3, "mean_absolute_difference_in_changes_between_members_as_percent_of_their_mean_size": 8.8}}}]}